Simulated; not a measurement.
{"formula": "Sc5Ni2Al4", "space_group": "Pbam", "property": "Bader charges", "method": {"name": "r²SCAN, with Bader's analysis of the density", "program": "our DFT code", "known_error": "In our tests on over 100 crystals, our DFT code's and VASP's mean charges of an element differed by 0.01 e in the median, and by about 0.3 e at most, in perchlorates, where our DFT code's match a calculation with all the electrons."}, "notes": ["Sites are numbered by element in the order of the structure's list, and are given only where an element's atoms differ by 0.05 e or more.", "A Bader charge is not an oxidation state: in a salt it's usually smaller, and in an alloy it also counts how the atoms share the space.", "Our own script averages the atoms' charges, and gives any maximum of the density on a bond between two like atoms of a non-metal or metalloid to those atoms.", "Electrons between the atoms, as in an electride, count as an atom's unless the density has a maximum there."], "values": {"mean_charges_e": {"Sc": 1.4, "Ni": -1.85, "Al": -0.83}, "charges_of_unlike_sites_e": {"Sc1": 1.3, "Sc2": 1.37, "Sc3": 1.49, "Al1": -0.67, "Al2": -0.98}, "mean_basin_volumes_Å3": {"Sc": 11.8, "Ni": 21.4, "Al": 23.4}}, "structure": {"cell": {"a": 7.29, "b": 16.55, "c": 3.241}, "sites": [["Sc", "2a", 0, 0, 0], ["Sc", "4g", 0.1209, 0.4182, 0], ["Sc", "4g", 0.2445, 0.2212, 0], ["Ni", "4h", 0.0276, 0.3057, 0.5], ["Al", "4h", 0.0718, 0.8481, 0.5], ["Al", "4h", 0.208, 0.5724, 0.5]], "relaxed_in": "r²SCAN", "starting_structure": "a guess, made by putting other elements into a known structure and scaling its cell"}, "ground_state": {"method": "r²SCAN", "program": "our DFT code", "energy_above_hull_meV_per_atom": 0, "magnetic_order": "none"}, "run_times": {"this_property": ["Our DFT code, r²SCAN single point with Bader charges (22 atoms, 220 k-points): 18 s on 16 vCPUs (AMD EPYC)."]}}